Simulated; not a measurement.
{"property": "local vibrational modes of a defect", "host": "bixbyite Y₂O₃", "formula": "Y2O3", "defect": "N on a site of O paired with a vacancy of O", "symbol": "N_O–v_O", "charge": "-1", "space_group_of_the_host": "Ia-3", "series": ["Local modes of N on a site of O paired with another defect, in bixbyite Y₂O₃", "Local modes of N_O–v_O in bixbyite Y₂O₃, by charge", "Local modes of N_O–v_O(-1) across hosts"], "method": "Every value is calculated by DFT, and not measured, in the plane-wave PAW program VASP 6.6.1, and is in the meta-GGA r²SCAN unless it's under another method's name. The cell has 80 sites, on the lattice of r²SCAN in our DFT code, with one mean-value k-point, a cutoff of 500 eV and the PAW files N_GW_new, O_GW_new and Y_sv. Its charge has a uniform background, and its forces no correction for that. Each run began with a rough one in PBEsol, from neutral atoms, whose mismatch in charge can set off a BRMIX warning there. The form and spin that it starts from were the lowest at this charge in HSE06, in a search of many sites, shapes and spins in our DFT code, on an earlier build, in which this charge is stable for some Fermi levels. That leaves out states whose carrier spreads into the host's bands. Such a search misses a lower form in about 4% of cases. r²SCAN relaxed that start, and moved the light atom (N#1) by ±0.02 Å along three axes. The other force constants began as the perfect supercell's in r²SCAN, with guessed springs for new bonds. Those that a local mode needs were then calculated, by further moves along it, until at least 95% of it lay along calculated moves. That analysis is by our own code. To compare methods, the screened hybrid HSE06 and the GGAs PBEsol and RPBE were each set to relax the defect in that cell, and to move it there along the highest of those modes, up to three (only the highest of a degenerate set), allowing for a small change in their shape. All keep that one lattice. Each method's own would change its values. There is no dispersion term, spin–orbit coupling, temperature or zero-point expansion of the lattice.", "lab_check": "For modes of heavier atoms, r²SCAN passed a check against 45 measured lines in semiconductors, with none in an oxide. It found no mode for one. Its harmonic values of the rest were 2.0% off on average and 9% at worst, and its changes between defects in one host were 8% off, with the right sign in 269 of the 270 that were over 3%. HSE06 was about 2% off, and PBEsol and RPBE 3 to 4% too low. Over both H and heavier atoms, 45 isotope shifts were 4.6% off. Most of the measured lines were read in abstracts, reviews and tables, and no mode in a gap of the host's bands was among them.", "known_error": "In 95 defects in oxides, nitrides and other crystals with wide gaps, a cell of about twice this size changed local modes by 0.5% on average and 2.6% at most, but for one that relaxed otherwise. A 2×2×2 k-mesh changed those of about 120 defects by 0.2% on average and 3% at most. Harder PAW files at 950 eV changed 115 defects' modes by 0.5% on average and 7% at most. Moving every atom changed three defects' by at most 0.2%. A mode near a band's edge can count as local in one cell and not in another, and one can be missed if it's weakly localised, above all in a gap, or if it lies mostly on a displaced neighbour. Under 1,000 cm⁻¹ HSE06's values, which come from its forces, are now and then rough. ", "definitions": "A local mode here lies outside the perfect crystal's phonon bands (over 1% above their top, or in a gap and 2.5% clear of them), and has at least 30% of its kinetic energy on the light atoms and their neighbours. The defect's other atoms may have modes of their own, which are given apart, and only where they were calculated and lie over 2% above the bands. The point group is that of the atoms within about 3 Å of the defect, to 0.05 Å. Modes that it makes degenerate are given as one, at their mean, since the cell's shape and its k-points can split them, and can lower the point group too. Wavenumbers are harmonic unless they're called anharmonic, and are for each element's commonest isotope. Whether a mode shows in infrared absorption or Raman scattering isn't calculated. A light atom's force constants and own wavenumbers are with every other atom held, along its three principal axes, and aren't lines of a spectrum. Its quartiles are those of the wavenumbers among which its kinetic energy along that axis is shared once all atoms move. Inside the host's bands these are rough, since they rest mostly on the perfect crystal's force constants, and are no sharp lines. A small v is a vacancy.", "structure_in_r²SCAN": {"shape": "One N lies on a 4-fold site of O, with 4 Y at 2.22 to 2.31 Å. A 4-fold site of O is empty, 2.87 Å from the N.", "point_group": "C1", "atoms_Å": {"N#1": "0.000 0.000 0.000", "Y#2": "1.603 -0.836 1.287", "Y#3": "-1.060 1.499 1.260", "Y#4": "-1.020 -1.120 -1.636", "Y#5": "1.241 1.470 -1.284"}, "largest_force_left_eV/Å": 0.003}, "electrons_in_r²SCAN": {"net_spin_μB": 0, "least_gap_within_one_spin_at_the_k_point_eV": 1.48, "energies_of_other_net_spins_above_it_unrelaxed_eV": {"2 μB": 0.82}}, "top_of_the_host's_phonon_bands_in_r²SCAN": "619 cm⁻¹, from the force constants of a perfect cell of 160 sites. Those lack the long-range field of the longest longitudinal optical waves, which may lie higher, or in a gap. Without that field a gap among the optical bands can also close, and a mode in it then isn't listed.", "local_modes": [{"r²SCAN_wavenumber_cm⁻¹": 626, "degeneracy": 1, "lies": "1% above the host's phonon bands, but so near them that the longest longitudinal optical waves, which the cell lacks, may reach it", "shares_of_its_kinetic_energy": {"N#1": 0.53}, "moves_for_a_longest_of_1": {"N#1": "0.38 0.42 0.82", "Y#4": "-0.02 -0.03 -0.05"}, "changes_of_bonds_with_those_moves": {"N#1–Y#2": -0.63, "N#1–Y#3": -0.61, "N#1–Y#4": 1.05}, "direction_of_N#1's_move": "20° from a ⟨111⟩ direction", "isotopes_in_r²SCAN": [{"change": "¹⁵N in place of ¹⁴N at N#1", "no_value": "It then mixes with other modes, or no longer counts as local."}], "by_method_cm⁻¹": {"r²SCAN": 626, "HSE06": 628, "PBEsol": 602, "RPBE": 620}, "methods'_range_as_%_of_their_mean": 4.2}], "light_atoms_in_r²SCAN": [{"atom": "N#1", "neighbours_Å": {"Y#2": 2.219, "Y#3": 2.227, "Y#4": 2.229, "Y#5": 2.313}, "principal_axes": [{"axis": "-0.41 -0.43 -0.81", "force_constant_eV/Å²": 16.3, "own_wavenumber_cm⁻¹": 562, "quartiles_cm⁻¹": [480, 630, 630]}, {"axis": "0.74 -0.67 -0.02", "force_constant_eV/Å²": 13.2, "own_wavenumber_cm⁻¹": 507, "quartiles_cm⁻¹": [440, 530, 570]}, {"axis": "-0.53 -0.61 0.59", "force_constant_eV/Å²": 9.68, "own_wavenumber_cm⁻¹": 434, "quartiles_cm⁻¹": [360, 430, 460]}]}], "bonds_by_method_Å": {"mean from N#1 to Y#2, Y#3 and Y#4": {"r²SCAN": 2.225, "HSE06": 2.223, "PBEsol": 2.226, "RPBE": 2.22}}, "host_crystal": {"primitive_cell_Å": ["5.3045 5.3045 5.3045", "5.3045 -5.3045 -5.3045", "-5.3045 5.3045 -5.3045"], "supercell_matrices": {"80 sites": [[1, 0, 1], [0, 1, 1], [-1, -1, 0]]}}, "run_times": ["r²SCAN relaxation, force constants and local modes, in VASP, in the small cell (79 atoms): 1,840 s on 16 vCPUs (AMD EPYC).", "HSE06 relaxation and displacements, in VASP, in the small cell (79 atoms): 1,611 s on 32 vCPUs (AMD EPYC).", "PBEsol relaxation and displacements, in VASP, in the small cell (79 atoms): 565 s on 16 vCPUs (AMD EPYC).", "RPBE relaxation and displacements, in VASP, in the small cell (79 atoms): 430 s on 16 vCPUs (AMD EPYC).", "r²SCAN single point at another spin, in VASP, in the small cell (79 atoms): 311 s on 16 vCPUs (AMD EPYC)."]}